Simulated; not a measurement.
{"property": "cleavage with guests", "host": "Al", "host_structure": "fcc", "plane": "(1 1 1)", "guest": "H between sites", "coverage": "1.61 per nm², which is 1 in 9 of the plane's own cells", "series": ["The cleavage of fcc Al on (1 1 1), with guests between sites, 1 in 9 cells", "The cleavage of fcc Al on (1 1 1), with H between sites"], "definition": "The guests lie in an ordered sheet at the cut. The work of separation is the energy to part the crystal at a cut, per unit area, and so is the sum of the two new faces' energies. The rigid one moves the two sides apart with no atom relaxed, and the traction is its slope with the opening. The relaxed work's change for each guest is the guest's energy on the new face less that in the crystal, which is the segregation energy in Rice and Wang's theory of embrittlement. A negative one weakens the crystal. The number of guests is fixed, as in a fast fracture, and every cell is neutral. The relaxed work takes them from their lowest form in the crystal to their lowest on a face, and the rigid one parts the crystal as it has relaxed around them. The rigid values are those of one cut. The cut one layer further along, or one that leaves the guests on the other half, can be weaker. Other defects of the same atoms in the crystal, such as a guest on a host atom's site, with that atom pushed out, weren't searched, and may be lower. The z axis is the plane's normal, so a slab's upper face is (1 1 1).", "method": "r²SCAN in VASP 6.6.1 (a patched build), on 63 sites that are 16.1 Å thick, in a cell of 8.46 × 8.46 Å at 60°, with about 12.5 Å of vacuum once they're apart. The learned potential PET-MAD ranked the plane's cuts, of which r²SCAN's lowest was taken, and searched the clean faces for a reconstruction in this cell. It then relaxed the guest from a grid over the faces and from just under them, and from the crystal's empty spheres near the cut, in 149 relaxations. r²SCAN relaxed the lowest forms, and every value and structure here is DFT's. In the crystal the plane's lattice and the cell's lean were held, and its height relaxed on the coarser mesh, so the traction at no opening isn't quite zero. The guest was given no moment of its own in its relaxations. Proposed forms in which a layer peels off, or a whole dense plane of a clean face slides onto other sites, were left out, since in a metastable crystal they begin another phase. The slab's middle, with 9 of its atoms, was held as in the crystal. The rest was relaxed on 25 k-points, and the energy is on 64 k-points, with Methfessel–Paxton smearing of 0.4 eV and, where its faces differ, a dipole correction. A relaxation had that only if the slab has a gap and its two vacuum levels differ by over 1 eV. The closed cell has the same points in the plane, and its cut was opened by lengthening its third vector, with fewer points along that as it opens, which can move the curve's tail by up to 3% of the work. All values are from plane waves to 600 eV and the PAW datasets Al and H_GW. Stresses were corrected for the basis's Pulay stress. The clean cells were run without spin. PBEsol, RPBE and r²SCAN+rVV10 repeated the key energies, and the traction at r²SCAN's peak, as single points on its structures, strained to their own lattices, but for r²SCAN+rVV10, which is on r²SCAN's. The other functionals had the starting moments of r²SCAN's magnetic states, and tried no others. Bader's charges are from critic2. Neighbours are listed out to 3.44 Å, or to 1.22 times the nearest one's distance if that is more, and gaps are those on the k-mesh. There is no spin–orbit coupling, zero-point motion or temperature.", "known_errors": "On the cases calculated so far, the main method passed its check against published measurements, most of them taken from abstracts or at second hand: against hydrogen's measured heats of adsorption on metals, less those of solution, the sign was right in 16 of 16. The size was off by 27% (0.19 eV) at the median of 16, and typically 1.3 times the measured one, and the order was right in 96% of the pairs whose measurements differ by over 30%. In a few tests, a finer k-mesh, a thicker slab or single points in a second code, our DFT code, moved a guest's change in the relaxed work by about 0.01 eV, or under 1% of its cell's work. A harder search of 9 random cases moved none by over 0.01 eV. Those forms are included, but a face, or a guest on a site, may have a lower one too. The changes in the rigid work and the traction depend far more on the guest's form, and on how it lies to the cut: with N in AlN, two equally low forms give the first as 0.0 and −1.0 eV. ", "change_in_the_relaxed_work_eV_per_guest": {"r2SCAN": -0.6, "PBEsol": -0.48, "RPBE": -0.51, "r2SCAN+rVV10": -0.58}, "agreement_on_that_change": "The methods agree on the sign. They span 0.12 eV, or 22% of their mean size.", "change_in_the_relaxed_work_percent": {"r2SCAN": -8.2, "PBEsol": -6.4, "RPBE": -8.5, "r2SCAN+rVV10": -6.9}, "change_in_the_rigid_work_eV_per_guest": {"r2SCAN": -0.52, "PBEsol": -0.41, "RPBE": -0.45, "r2SCAN+rVV10": -0.5}, "change_in_the_peak_traction_percent": {"r2SCAN": -7.9, "PBEsol": -6.5, "RPBE": -7.5, "r2SCAN+rVV10": -7.6}, "agreement_on_the_traction's_change": "The methods agree on the sign. They span 1.4 percentage points, or 19% of their mean size.", "relaxed_work_of_separation_J_per_m2": {"with_guests": {"r2SCAN": 1.723, "PBEsol": 1.814, "RPBE": 1.371, "r2SCAN+rVV10": 2.04}, "clean": {"r2SCAN": 1.877, "PBEsol": 1.938, "RPBE": 1.498, "r2SCAN+rVV10": 2.19}}, "peak_traction_GPa": {"with_guests": {"r2SCAN": 12.6, "PBEsol": 11.5, "RPBE": 10.1, "r2SCAN+rVV10": 13.0}, "clean": {"r2SCAN": 13.6, "PBEsol": 12.3, "RPBE": 10.9, "r2SCAN+rVV10": 14.0}}, "cut": {"bonds_broken_in_the_cell": "27 Al–Al of 2.82 Å", "outermost_atoms": "9 Al on both faces", "gap_between_its_atomic_planes_ang": 2.3}, "perfect_crystal_r2SCAN": {"space_group": "Fm-3m (225)", "conventional_cell_to_which_the_indices_refer": {"a_ang": 3.988}, "atoms": [{"element": "Al", "neighbours_ang": "12 Al at 2.820", "bader_charge_e": 0.0}]}, "guest_in_the_crystal_r2SCAN": {"distance_from_the_cut's_middle_ang": 0.55, "neighbours_ang": "4 Al at 1.836, 6 Al at 3.289, 3 Al at 3.304, 3 Al at 3.323", "bader_charge_e": -1.2, "expansion_along_the_normal_ang": 0.02, "starts_on_the_coarser_mesh": [{"start": "one of the search's", "ended": "as the one given"}, {"start": "one of the search's", "energy_eV": 0.07, "distance_from_the_cut's_middle_ang": 0.0, "neighbours_ang": "6 Al at 2.032"}, {"start": "a shake of the best", "energy_eV": 0.0}], "structure": {"cell_ang": [[8.46, 0.0, 0.0], [4.23, 7.327, 0.0], [-1.41, 0.814, 16.142]], "atoms_ang": ["Al 1.407 0.813 1.153", "Al 2.821 1.633 3.458", "Al 4.231 2.442 5.772", "Al 5.639 3.259 8.073", "Al 7.052 4.075 10.357", "Al 8.451 4.884 12.658", "Al 9.791 5.658 14.951", "Al 2.825 3.268 1.153", "Al 4.232 4.064 3.496", "Al 5.643 4.888 5.778", "Al 7.053 5.707 8.073", "Al 8.462 6.519 10.378", "Al 9.872 7.331 12.692", "Al 11.281 8.239 14.951", "Al 4.232 5.703 1.286", "Al 5.652 6.524 3.496", "Al 7.056 7.335 5.772", "Al 8.461 8.146 8.079", "Al 9.871 8.959 10.378", "Al 11.281 9.787 12.658", "Al 12.687 10.591 14.984", "Al 4.232 0.819 1.148", "Al 5.641 1.634 3.458", "Al 7.051 2.447 5.768", "Al 8.463 3.260 8.070", "Al 9.872 4.075 10.376", "Al 11.281 4.892 12.693", "Al 12.771 5.658 14.953", "Al 5.638 3.268 1.152", "Al 7.052 4.075 3.460", "Al 8.461 4.890 5.768", "Al 9.871 5.705 8.078", "Al 11.282 6.518 10.390", "Al 12.690 7.331 12.693", "Al 14.095 8.143 14.992", "Al 7.044 5.703 1.152", "Al 8.461 6.518 3.458", "Al 9.867 7.335 5.772", "Al 11.280 8.146 8.078", "Al 12.692 8.959 10.376", "Al 14.101 9.775 12.686", "Al 15.511 10.595 14.992", "Al 7.055 0.813 1.153", "Al 8.462 1.634 3.461", "Al 9.872 2.447 5.766", "Al 11.281 3.260 8.074", "Al 12.690 4.076 10.377", "Al 14.112 4.883 12.660", "Al 15.511 5.699 14.984", "Al 8.461 3.262 1.153", "Al 9.871 4.075 3.461", "Al 11.278 4.888 5.777", "Al 12.691 5.704 8.077", "Al 14.100 6.519 10.377", "Al 15.511 7.331 12.687", "Al 16.927 8.143 14.993", "Al 9.878 5.703 1.153", "Al 11.271 6.524 3.496", "Al 12.691 7.335 5.777", "Al 14.103 8.147 8.074", "Al 15.511 8.960 10.382", "Al 16.922 9.774 12.687", "Al 18.336 10.591 14.984", "H 2.820 6.519 15.590"]}}, "guest_on_a_face_r2SCAN": {"face": "upper", "height_over_the_host's_outermost_atom_ang": 0.89, "neighbours_ang": "3 Al at 1.908, 3 Al at 3.374", "bader_charge_e": -0.97, "work_function_eV": {"upper_face": 4.04, "lower_face": 4.09}, "starts_on_the_coarser_mesh": [{"start": "one of the search's", "energy_eV": 0.07, "face": "upper", "height_over_the_host's_outermost_atom_ang": 1.61, "neighbours_ang": "1 Al at 1.613"}, {"start": "one of the search's", "ended": "as the one given"}, {"start": "one of the search's", "energy_eV": 0.0}, {"start": "a shake of the best", "energy_eV": 0.0}], "structure": {"cell_ang": [[8.46, 0.0, 0.0], [4.23, 7.327, 0.0], [0.0, 0.0, 26.3]], "atoms_ang": ["Al 1.419 0.819 6.198", "Al 2.826 1.632 8.528", "Al 4.233 2.444 10.834", "Al 5.640 3.257 13.158", "Al 7.045 4.073 15.481", "Al 8.454 4.879 17.792", "Al 9.864 5.696 20.114", "Al 2.829 3.263 6.198", "Al 4.235 4.074 8.529", "Al 5.643 4.887 10.834", "Al 7.050 5.699 13.158", "Al 8.457 6.512 15.491", "Al 9.867 7.326 17.792", "Al 11.278 8.141 20.116", "Al 4.238 5.703 6.198", "Al 5.646 6.516 8.528", "Al 7.052 7.330 10.832", "Al 8.460 8.141 13.158", "Al 9.863 8.954 15.481", "Al 11.279 9.764 17.771", "Al 12.683 10.575 20.116", "Al 4.238 0.820 6.197", "Al 5.644 1.632 8.528", "Al 7.052 2.445 10.832", "Al 8.460 3.257 13.158", "Al 9.869 4.073 15.481", "Al 11.281 4.878 17.814", "Al 12.683 5.753 20.109", "Al 5.647 3.263 6.198", "Al 7.055 4.075 8.528", "Al 8.463 4.886 10.832", "Al 9.870 5.699 13.158", "Al 11.275 6.508 15.481", "Al 12.685 7.329 17.771", "Al 14.089 8.140 20.116", "Al 7.058 5.704 6.197", "Al 8.465 6.517 8.530", "Al 9.873 7.329 10.832", "Al 11.280 8.141 13.158", "Al 12.687 8.954 15.473", "Al 14.090 9.764 17.770", "Al 15.452 10.550 20.108", "Al 7.057 0.819 6.197", "Al 8.465 1.632 8.529", "Al 9.873 2.445 10.832", "Al 11.280 3.257 13.158", "Al 12.687 4.070 15.496", "Al 14.088 4.878 17.814", "Al 15.502 5.695 20.115", "Al 8.468 3.263 6.198", "Al 9.876 4.075 8.528", "Al 11.283 4.887 10.834", "Al 12.690 5.699 13.158", "Al 14.099 6.508 15.481", "Al 15.502 7.326 17.792", "Al 16.913 8.138 20.114", "Al 9.878 5.704 6.197", "Al 11.285 6.516 8.528", "Al 12.693 7.329 10.832", "Al 14.100 8.141 13.158", "Al 15.511 8.954 15.481", "Al 16.914 9.774 17.814", "Al 18.373 10.551 20.109", "H 4.216 4.063 21.001"]}}, "clean_slab_r2SCAN": {"work_function_eV": 4.09, "largest_move_from_the_crystal's_sites_ang": 0.04}, "rigid_opening_with_guests_r2SCAN": {"columns": ["opening_ang", "energy_J_per_m2", "traction_GPa"], "rows": ["0 | 0.0 | -0.39", "0.25 | 0.147 | 10.3", "0.45 | 0.382 | 12.6", "0.65 | 0.628 | 11.8", "0.9 | 0.894 | 9.46", "1.4 | 1.263 | 5.4", "2.2 | 1.551 | 2.33", "apart | 1.746 | –"]}, "rigid_opening_clean_r2SCAN": {"columns": ["opening_ang", "energy_J_per_m2", "traction_GPa"], "rows": ["0 | 0.0 | -0.17", "0.25 | 0.156 | 10.9", "0.45 | 0.407 | 13.6", "0.49 | 0.462 | 13.6", "0.65 | 0.675 | 12.9", "0.9 | 0.968 | 10.4", "1.4 | 1.374 | 5.81", "2.2 | 1.678 | 2.42", "apart | 1.879 | –"]}, "run_times": ["r²SCAN relaxation of the crystal, in VASP (1 atoms): 97 s on 16 vCPUs (AMD EPYC).", "a search of cuts and their faces on the learned potential PET-MAD (7 atoms): 77 s on 16 vCPUs (AMD EPYC).", "r²SCAN relaxation of a slab, in VASP (7 atoms): 46 s on 16 vCPUs (AMD EPYC).", "r²SCAN relaxation of a slab, from a shake, in VASP (7 atoms): 198 s on 16 vCPUs (AMD EPYC).", "a search of faces in a wider cell on the learned potential PET-MAD (63 atoms): 254 s on 16 vCPUs (AMD EPYC).", "r²SCAN relaxation of a slab, in VASP, 4 runs (63 to 64 atoms): 447 to 2,976 s each on 32 vCPUs (AMD EPYC, Intel Xeon).", "r²SCAN relaxation of a slab, from a shake, in VASP, 2 runs (63 to 64 atoms): 1,579 to 1,654 s each on 32 vCPUs (AMD EPYC, Intel Xeon).", "a search of a guest's sites on the learned potential PET-MAD (63 atoms): 64 s on 16 vCPUs (Intel Xeon).", "r²SCAN single point of the closed cell, in VASP, 3 runs (63 to 64 atoms): 694 to 3,032 s each on 32 vCPUs (AMD EPYC).", "r²SCAN single point of a slab, in VASP, 4 runs (63 to 64 atoms): 635 to 2,647 s each on 32 vCPUs (AMD EPYC).", "r²SCAN single point of a partly opened cut, in VASP, 13 runs (63 to 64 atoms): 1,496 to 4,245 s each on 32 vCPUs (AMD EPYC, Intel Xeon).", "PBEsol relaxation of the crystal, in VASP (1 atoms): 20 s on 16 vCPUs (AMD EPYC).", "PBEsol single point of the closed cell, in VASP, 2 runs (63 to 64 atoms): 804 to 1,295 s each on 32 vCPUs (AMD EPYC, Intel Xeon).", "PBEsol single point of a slab, in VASP, 4 runs (63 to 64 atoms): 236 to 1,012 s each on 32 vCPUs (AMD EPYC).", "PBEsol single point of a partly opened cut, in VASP, 2 runs (63 to 64 atoms): 966 to 1,148 s each on 32 vCPUs (AMD EPYC).", "RPBE relaxation of the crystal, in VASP (1 atoms): 23 s on 16 vCPUs (AMD EPYC).", "RPBE single point of the closed cell, in VASP, 2 runs (63 to 64 atoms): 843 to 1,179 s each on 32 vCPUs (AMD EPYC).", "RPBE single point of a slab, in VASP, 4 runs (63 to 64 atoms): 438 to 1,260 s each on 32 vCPUs (Intel Xeon).", "RPBE single point of a partly opened cut, in VASP, 2 runs (63 to 64 atoms): 1,070 to 1,268 s each on 32 vCPUs (AMD EPYC).", "r²SCAN+rVV10 single point of the closed cell, in VASP, 2 runs (63 to 64 atoms): 1,268 to 1,532 s each on 32 vCPUs (AMD EPYC, Intel Xeon).", "r²SCAN+rVV10 single point of a slab, in VASP, 4 runs (63 to 64 atoms): 640 to 2,328 s each on 32 vCPUs (AMD EPYC).", "r²SCAN+rVV10 single point of a partly opened cut, in VASP, 2 runs (63 to 64 atoms): 2,500 to 2,671 s each on 32 vCPUs (AMD EPYC, Intel Xeon).", "a search of a guest's sites under the faces on the learned potential PET-MAD (63 atoms): 40 s on 16 vCPUs (Intel Xeon).", "a search of a guest's sites in the crystal on the learned potential PET-MAD (63 atoms): 116 s on 16 vCPUs (Intel Xeon).", "r²SCAN relaxation of the crystal with its guest, in VASP, 2 runs (64 atoms): 1,109 to 1,243 s each on 32 vCPUs (AMD EPYC).", "r²SCAN relaxation of the crystal with its guest, from a shake, in VASP (64 atoms): 3,219 s on 32 vCPUs (AMD EPYC)."]}